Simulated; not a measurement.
{"material": "P2₁/c La₂SiO₅(10-1) on R-3m LaSb₅O₁₂(10-14)", "family": "junctions of semiconductors and insulators", "design": {"substrate": "LaSb5O12", "film": "La2SiO5", "fit": 1}, "method": "One abrupt interface between two stoichiometric slabs in vacuum, at 0 K, with the film strained to the substrate. Indices are on the axes of each space group's standard setting. Each crystal was relaxed beforehand in r²SCAN+rVV10 in VASP. The learned potential PET-MAD ranked its faces and endings, and with D3 chose the arrangement, and but for magnetic metals and some other magnets set the film's thinning and inner displacements and each slab's far face, which DFT holds as they are. r²SCAN+rVV10 in our DFT code (PAW, 480 eV, dipole correction) relaxed up to 6 Å on each side of the interface, and the same atoms of each slab alone, for up to three pairs of endings. The values are those of the pair with the highest work of separation less the cost of its two cuts, which is the potential's less what the bare slabs gain in DFT. Band edges are those of the unstrained bulk crystals in HSE06, plus any spin–orbit shift from r²SCAN in VASP, lined up by the atoms' potentials in each slab's middle, and followed to the interface along any field there.", "check_against_measurements": {"summary": "The valence offsets were compared with published measurements on 103 pairs, whatever face was measured, and the conduction offsets on 40, many of them derived from measured gaps. They were 0.91 and 0.93 eV off (root mean square). Half of the valence offsets were within 0.38 eV, but 19 missed by over 1 eV, and the worst by 3.9 eV. Sorted afterwards, those with a face that is said to be made neutral by a partly filled plane, or with a warning of a field, did no better than predicting no change, and those with a gap of over 6 eV were about 1.2 eV off. The work and the dipole are unchecked. About a fifth of the library was added after this comparison: most of its magnets, ordered alloys and semimetals, every crystal of over 24 atoms, and those with Pr, Nd or a noble gas.", "properties": {"valence offset": {"bar": "missed, with a mean error in a change of 0.92 eV, against a bar of 0.35 and 1.76 for predicting no change", "least_change_taken_as_resolved": "0.95 eV"}, "conduction offset": {"bar": "missed, with a mean error in a change of 0.70 eV, against a bar of 0.35 and 1.42 for predicting no change", "least_change_taken_as_resolved": "0.95 eV"}}}, "warnings": ["Only those faces of La₂SiO₅ that have small cells were tried, so it may have one of lower energy.", "Nothing tests how far the two crystals would react in time, or whether this interface could be grown. Other faces, endings or oxygen contents can give very different values."], "caution": "Some of these results are doubtful; see the notes after them.", "substrate": {"formula": "LaSb5O12", "space_group": "R-3m", "lattice_lengths_A": [7.285, 7.285, 16.403], "face": "(10-14)", "cells_in_the_ending": 1, "outer_planes_before_relaxing": "O, Sb at 0.7 Å, SbO₃ at 1.2 Å, LaSbO₄ at 2.5 Å (the cut goes through a plane of O₃, and leaves it partly filled, with O)", "on_the_relaxed_bare_face": "each element's outermost atom lies at a depth of 0.0 Å for O, 1.1 Å for Sb and 2.7 Å for La", "hse06_gap_eV": 4.7, "r2scan_rvv10_gap_without_spin_orbit_coupling_eV": 3.91, "spin_orbit_coupling_included": true, "bare_ionisation_energy_eV": 8.58, "bare_electron_affinity_eV": 3.87}, "film": {"formula": "La2SiO5", "space_group": "P2_1/c", "lattice_lengths_A": [9.279, 7.502, 7.012], "face": "(10-1)", "cells_in_the_ending": 1, "outer_planes_before_relaxing": "O₂, O₃ at 0.4 Å, La₂Si at 1.0 Å, La₂Si at 1.3 Å", "on_the_relaxed_bare_face": "each element's outermost atom lies at a depth of 0.0 Å for O, 0.8 Å for La and 1.1 Å for Si", "note": "The lattice lengths are the unstrained crystal's, and the bare levels the strained film's.", "hse06_gap_eV": 6.24, "r2scan_rvv10_gap_without_spin_orbit_coupling_eV": 5.07, "spin_orbit_coupling_included": true, "bare_ionisation_energy_eV": 6.9, "bare_electron_affinity_eV": 0.66}, "fit": "1 cell of La₂SiO₅(10-1) on 1 of LaSb₅O₁₂(10-14), with [010] along [1-210], in 73.1 Å² and 204 atoms; the film is strained by +3.6% and −2.9% in the plane and −0.2% along its normal", "values": {"valence_offset_eV": -0.22, "conduction_offset_eV": 1.32, "work_of_separation_J_per_m2": 0.94, "shortest_distance_across_A": 2.08, "interface_dipole_eV": -1.9, "alignment": "straddling (type I), with the lower conduction edge in LaSb₅O₁₂ and the higher valence edge in LaSb₅O₁₂"}, "standard_errors": {}, "definitions": {"valence_offset_eV": "The film's valence edge less the substrate's.", "conduction_offset_eV": "The film's conduction edge less the substrate's.", "work_of_separation_J_per_m2": "The energy to part the interface into two relaxed slabs, with the film still strained.", "shortest_distance_across_A": "The shortest distance between an atom of the substrate and one of the film.", "interface_dipole_eV": "How far joining raises the film's levels against the substrate's, from where a common vacuum level puts them."}, "search": ["the learned potential PET-MAD, with D3's dispersion, relaxed 32 placings, and has a work of separation of 1.01 J/m² for this one", "LaSb₅O₁₂ ends, before relaxing and in one cell of its face, in O, Sb at 0.7 Å, SbO₃ at 1.2 Å, LaSbO₄ at 2.5 Å (the cut goes through a plane of O₃, and leaves it partly filled, with O)", "La₂SiO₅ ends, before relaxing and in one cell of its face, in O₂, O₃ at 0.4 Å, La₂Si at 1.0 Å, La₂Si at 1.3 Å"], "other_endings": [], "bonding": "shortest distance across 2.08 Å (O–Sb, the film's atom first); contacts within 1.17 times their covalent radii and 0.7 Å of both atoms' shortest: O–Sb 2.7 per nm² at 2.08–2.17 Å, La–O 5.5 per nm² at 2.37–3.11 Å, Si–Sb 1.4 per nm² at 2.77 Å", "structure": {"cell_A": [[7.285, 0.0, 0.0], [0.0, 10.033, 0.0], [0.0, 0.0, 53.76]], "symbols": "O Sb Sb O O O O O La Sb O O O O O O Sb Sb Sb Sb O O O O O O La Sb O O O O O O Sb Sb Sb Sb O O O O O O La Sb O O O O O O Sb Sb Sb Sb O O O O O O La Sb O O O O O O Sb Sb Sb Sb O O O O O O La Sb O O O O O O Sb Sb Sb Sb O O O O O O La Sb O O O O O Sb Sb O O O O O O La La Si Si La La O O O O O O O O O O La La Si Si La La O O O O O O O O O O La La Si Si La La O O O O O O O O O O La La Si Si La La O O O O O O O O O O La La Si Si La La O O O O O O O O O O La La Si Si La La O O O O O", "substrate_atoms": 108, "positions_from_the_learned_potential_A": [[6.77, 6.85, 6.52], [1.39, 6.34, 6.81], [0.01, 2.06, 7.49], [0.04, 0.13, 7.43], [1.69, 7.93, 7.86], [6.15, 7.58, 7.61], [1.46, 2.24, 8.8], [5.78, 2.18, 8.76], [3.76, 3.84, 9.0], [0.1, 8.7, 8.72], [5.61, 5.07, 8.79], [1.35, 5.14, 8.4], [3.63, 1.2, 9.76], [5.93, 9.45, 9.9], [1.36, 9.51, 10.03], [0.04, 7.25, 10.11], [7.19, 5.26, 9.9], [5.44, 1.25, 10.49], [1.82, 1.32, 10.53], [3.64, 7.37, 10.9], [3.58, 5.37, 10.9], [4.99, 3.12, 11.08], [2.27, 3.16, 11.08], [7.26, 1.45, 11.25], [5.09, 7.43, 12.23], [2.22, 7.48, 12.26], [0.01, 8.92, 12.21], [3.64, 3.92, 12.28], [2.19, 0.46, 12.29], [5.05, 0.38, 12.23], [0.0, 6.42, 13.23], [2.27, 4.72, 13.43], [5.01, 4.72, 13.43], [3.64, 2.5, 13.64], [3.64, 0.52, 13.64], [1.82, 6.57, 13.98], [5.46, 6.57, 13.98], [0.0, 2.58, 14.32], [0.0, 0.6, 14.32], [1.37, 8.41, 14.52], [5.91, 8.41, 14.52], [3.64, 6.71, 14.73], [1.44, 2.69, 15.68], [5.85, 2.69, 15.68], [3.64, 4.2, 15.7], [-0.0, 9.21, 15.7], [5.85, 5.7, 15.72], [1.44, 5.7, 15.72], [3.64, 1.68, 16.67], [5.91, 10.01, 16.87], [1.37, 10.01, 16.87], [-0.0, 7.79, 17.07], [-0.0, 5.81, 17.08], [5.46, 1.82, 17.42], [1.82, 1.82, 17.42], [3.64, 7.87, 17.76], [3.64, 5.89, 17.76], [5.01, 3.67, 17.96], [2.27, 3.67, 17.96], [0.0, 1.97, 18.17], [5.08, 7.98, 19.12], [2.2, 7.98, 19.12], [-0.0, 9.49, 19.14], [3.64, 4.47, 19.14], [2.2, 0.96, 19.16], [5.08, 0.96, 19.16], [-0.0, 6.97, 20.11], [2.27, 5.27, 20.31], [5.01, 5.27, 20.31], [3.64, 3.05, 20.51], [3.64, 1.07, 20.51], [1.82, 7.11, 20.86], [5.46, 7.11, 20.86], [-0.0, 3.13, 21.2], [0.0, 1.15, 21.2], [1.37, 8.96, 21.4], [5.91, 8.96, 21.4], [3.64, 7.26, 21.6], [1.41, 3.3, 22.62], [5.83, 3.2, 22.55], [3.66, 4.76, 22.63], [7.27, 9.76, 22.54], [5.86, 6.2, 22.58], [1.46, 6.27, 22.62], [3.62, 2.22, 23.58], [5.91, 0.49, 23.74], [1.35, 0.52, 23.74], [7.18, 8.31, 23.93], [7.28, 6.32, 23.94], [5.47, 2.33, 24.3], [1.8, 2.4, 24.34], [3.46, 8.36, 24.8], [3.67, 6.37, 24.76], [5.04, 4.17, 24.84], [2.3, 4.18, 25.05], [7.27, 2.44, 25.07], [4.81, 8.54, 26.37], [1.89, 8.51, 25.94], [0.11, 9.85, 25.82], [3.79, 4.93, 26.16], [2.15, 1.44, 26.03], [5.11, 1.38, 26.01], [2.82, 6.17, 27.42], [5.35, 5.82, 27.07], [3.87, 3.45, 27.49], [3.65, 1.5, 27.31], [4.41, 7.34, 27.85], [3.19, 8.45, 28.84], [5.32, 4.89, 47.24], [2.04, 8.53, 46.93], [3.24, 1.04, 46.74], [0.5, 6.22, 46.61], [6.75, 1.1, 46.52], [3.11, 6.29, 46.4], [4.99, 2.62, 46.32], [6.42, 5.47, 46.16], [2.9, 9.61, 46.07], [1.29, 2.34, 45.84], [7.08, 8.79, 45.88], [3.05, 4.01, 45.61], [4.18, 8.82, 45.5], [6.8, 4.1, 45.29], [5.54, 6.57, 45.31], [1.75, 0.03, 44.94], [2.71, 6.46, 44.13], [6.19, 10.0, 43.78], [4.88, 2.4, 43.79], [0.35, 7.79, 43.62], [1.34, 2.58, 43.52], [4.85, 7.8, 43.31], [3.14, 4.13, 43.19], [1.62, 7.01, 43.01], [5.28, 1.03, 42.94], [6.77, 3.93, 42.77], [1.17, 0.26, 42.65], [4.96, 5.45, 42.4], [4.0, 0.27, 42.33], [1.23, 5.66, 42.17], [2.52, 8.04, 42.13], [6.37, 1.6, 41.83], [5.37, 7.98, 40.94], [1.94, 1.54, 40.65], [3.23, 3.93, 40.6], [0.48, 9.28, 40.46], [6.77, 4.11, 40.38], [3.3, 9.29, 40.1], [4.97, 5.64, 40.0], [6.48, 8.53, 39.85], [2.84, 2.58, 39.76], [1.33, 5.46, 39.6], [6.94, 1.81, 39.5], [3.13, 6.99, 39.23], [4.12, 1.83, 39.14], [6.88, 7.18, 38.99], [5.58, 9.56, 38.96], [1.73, 3.12, 38.66], [2.73, 9.5, 37.77], [6.17, 3.06, 37.47], [4.87, 5.45, 37.43], [0.34, 0.77, 37.28], [1.33, 5.63, 37.2], [4.8, 0.78, 36.93], [3.13, 7.16, 36.82], [1.62, 0.01, 36.67], [5.27, 4.09, 36.58], [6.77, 6.98, 36.42], [1.16, 3.33, 36.32], [4.97, 8.51, 36.05], [3.98, 3.34, 35.97], [1.23, 8.7, 35.82], [2.52, 1.05, 35.78], [6.37, 4.64, 35.48], [5.37, 0.99, 34.59], [2.07, 4.56, 34.11], [3.24, 6.99, 34.23], [0.43, 2.42, 34.14], [6.81, 7.13, 34.01], [3.26, 2.29, 33.74], [4.99, 8.71, 33.69], [6.45, 1.63, 33.54], [2.96, 5.67, 33.28], [1.32, 8.45, 33.19], [6.98, 4.85, 33.03], [3.14, 9.97, 32.87], [4.31, 5.05, 32.64], [6.92, 0.29, 32.71], [5.48, 2.65, 32.7], [1.91, 6.25, 32.15], [2.7, 2.53, 31.47], [6.69, 6.19, 30.91], [5.16, 8.47, 31.27], [0.07, 3.33, 31.01], [1.21, 8.77, 30.83], [4.65, 3.8, 30.42], [3.16, 0.13, 30.48], [1.52, 3.0, 30.39], [5.59, 7.21, 30.36], [6.8, 0.35, 30.33], [1.67, 6.61, 29.72], [4.96, 1.57, 29.84], [4.34, 6.3, 29.78], [1.37, 1.61, 29.51], [2.24, 4.28, 29.72], [6.09, 7.95, 28.92]], "relaxed_positions_A": [[6.77, 6.85, 6.52], [1.39, 6.34, 6.81], [0.01, 2.06, 7.49], [0.04, 0.13, 7.43], [1.69, 7.93, 7.86], [6.15, 7.58, 7.61], [1.46, 2.24, 8.8], [5.78, 2.18, 8.76], [3.76, 3.84, 9.0], [0.1, 8.7, 8.72], [5.61, 5.07, 8.79], [1.35, 5.14, 8.4], [3.63, 1.2, 9.76], [5.93, 9.45, 9.9], [1.36, 9.51, 10.03], [0.04, 7.25, 10.11], [7.19, 5.26, 9.9], [5.44, 1.25, 10.49], [1.82, 1.32, 10.53], [3.64, 7.37, 10.9], [3.58, 5.37, 10.9], [4.99, 3.12, 11.08], [2.27, 3.16, 11.08], [7.26, 1.45, 11.25], [5.09, 7.43, 12.23], [2.22, 7.48, 12.26], [0.01, 8.92, 12.21], [3.64, 3.92, 12.28], [2.19, 0.46, 12.29], [5.05, 0.38, 12.23], [0.0, 6.42, 13.23], [2.27, 4.72, 13.43], [5.01, 4.72, 13.43], [3.64, 2.5, 13.64], [3.64, 0.52, 13.64], [1.82, 6.57, 13.98], [5.46, 6.57, 13.98], [0.0, 2.58, 14.32], [0.0, 0.6, 14.32], [1.37, 8.41, 14.52], [5.91, 8.41, 14.52], [3.64, 6.71, 14.73], [1.44, 2.69, 15.68], [5.85, 2.69, 15.68], [3.64, 4.2, 15.7], [0.0, 9.21, 15.7], [5.85, 5.7, 15.72], [1.44, 5.7, 15.72], [3.64, 1.68, 16.67], [5.91, 10.01, 16.87], [1.37, 10.01, 16.87], [0.0, 7.79, 17.07], [0.0, 5.81, 17.08], [5.46, 1.82, 17.42], [1.82, 1.82, 17.42], [3.64, 7.87, 17.76], [3.64, 5.89, 17.76], [5.01, 3.67, 17.96], [2.27, 3.67, 17.96], [0.0, 1.97, 18.17], [5.08, 7.98, 19.12], [2.2, 7.98, 19.12], [0.0, 9.49, 19.14], [3.64, 4.47, 19.14], [2.2, 0.96, 19.16], [5.08, 0.96, 19.16], [0.0, 6.97, 20.11], [2.27, 5.27, 20.31], [5.01, 5.27, 20.31], [3.64, 3.05, 20.51], [3.64, 1.07, 20.51], [1.82, 7.11, 20.86], [5.46, 7.11, 20.86], [0.0, 3.13, 21.2], [0.0, 1.15, 21.2], [1.37, 8.96, 21.4], [5.91, 8.96, 21.4], [3.64, 7.26, 21.6], [1.41, 3.3, 22.61], [5.84, 3.2, 22.54], [3.66, 4.77, 22.64], [7.28, 9.76, 22.54], [5.86, 6.21, 22.58], [1.45, 6.28, 22.61], [3.63, 2.23, 23.58], [5.91, 0.51, 23.73], [1.35, 0.54, 23.72], [7.18, 8.32, 23.92], [7.28, 6.33, 23.94], [5.47, 2.34, 24.3], [1.81, 2.41, 24.33], [3.47, 8.39, 24.78], [3.66, 6.4, 24.72], [5.04, 4.18, 24.82], [2.31, 4.2, 25.02], [7.28, 2.47, 25.05], [4.8, 8.56, 26.34], [1.89, 8.54, 25.91], [0.11, 9.86, 25.82], [3.78, 4.96, 26.14], [2.15, 1.46, 26.02], [5.12, 1.41, 26.01], [2.82, 6.2, 27.38], [5.35, 5.87, 27.01], [3.87, 3.49, 27.45], [3.65, 1.54, 27.31], [4.42, 7.36, 27.85], [3.19, 8.47, 28.82], [5.33, 4.91, 47.24], [2.05, 8.54, 46.93], [3.25, 1.06, 46.74], [0.52, 6.23, 46.62], [6.76, 1.12, 46.53], [3.12, 6.3, 46.41], [5.0, 2.64, 46.32], [6.43, 5.49, 46.17], [2.91, 9.63, 46.07], [1.3, 2.36, 45.84], [7.09, 8.81, 45.88], [3.06, 4.02, 45.61], [4.2, 8.84, 45.5], [6.81, 4.12, 45.29], [5.55, 6.59, 45.32], [1.76, 0.05, 44.95], [2.72, 6.48, 44.14], [6.2, 10.02, 43.79], [4.89, 2.42, 43.79], [0.36, 7.81, 43.63], [1.35, 2.6, 43.52], [4.86, 7.81, 43.31], [3.15, 4.15, 43.19], [1.63, 7.03, 43.02], [5.29, 1.05, 42.94], [6.78, 3.95, 42.77], [1.18, 0.28, 42.65], [4.97, 5.47, 42.41], [4.02, 0.29, 42.34], [1.24, 5.68, 42.18], [2.53, 8.06, 42.14], [6.38, 1.62, 41.84], [5.39, 8.0, 40.95], [1.95, 1.56, 40.65], [3.24, 3.95, 40.61], [0.49, 9.3, 40.46], [6.79, 4.13, 40.38], [3.31, 9.31, 40.11], [4.99, 5.66, 40.01], [6.49, 8.55, 39.85], [2.85, 2.59, 39.76], [1.34, 5.48, 39.6], [6.95, 1.83, 39.5], [3.14, 7.01, 39.23], [4.13, 1.84, 39.15], [6.89, 7.2, 39.0], [5.59, 9.58, 38.96], [1.74, 3.14, 38.66], [2.74, 9.51, 37.77], [6.18, 3.08, 37.48], [4.88, 5.46, 37.43], [0.35, 0.79, 37.28], [1.34, 5.65, 37.21], [4.81, 0.8, 36.93], [3.14, 7.18, 36.83], [1.63, 0.03, 36.67], [5.28, 4.11, 36.58], [6.78, 7.0, 36.43], [1.17, 3.35, 36.33], [4.98, 8.53, 36.05], [3.99, 3.36, 35.97], [1.24, 8.71, 35.82], [2.53, 1.07, 35.78], [6.38, 4.66, 35.49], [5.39, 1.0, 34.6], [2.08, 4.57, 34.1], [3.26, 7.0, 34.22], [0.44, 2.44, 34.12], [6.82, 7.14, 34.0], [3.29, 2.3, 33.74], [5.0, 8.72, 33.7], [6.46, 1.64, 33.54], [2.98, 5.67, 33.28], [1.34, 8.46, 33.2], [7.0, 4.86, 33.05], [3.15, 9.99, 32.86], [4.33, 5.05, 32.64], [6.94, 0.29, 32.72], [5.5, 2.63, 32.68], [1.93, 6.26, 32.14], [2.72, 2.54, 31.45], [6.71, 6.21, 30.9], [5.17, 8.49, 31.25], [0.09, 3.33, 30.99], [1.23, 8.79, 30.82], [4.68, 3.81, 30.43], [3.19, 0.14, 30.47], [1.54, 3.02, 30.37], [5.62, 7.23, 30.34], [6.84, 0.4, 30.35], [1.68, 6.62, 29.73], [4.99, 1.59, 29.78], [4.36, 6.32, 29.75], [1.4, 1.62, 29.48], [2.27, 4.3, 29.71], [6.11, 7.97, 28.9]], "largest_force_eV_per_A": 0.073}, "notes_on_the_results": {"warnings": ["LaSb₅O₁₂'s bare levels, and so the dipole, are those of its partly filled plane, and may be far from a real surface's. So may the line-up, where the crystals hardly bond.", "Alone, the slab of LaSb₅O₁₂ has rearranged, moving an atom of Sb by 1.9 Å. Its bare levels are that slab's, and the work is measured against it."]}, "run_times": ["structure search with the learned potential PET-MAD and D3 (204 atoms): 1,181 s on 16 vCPUs (AMD EPYC).", "r²SCAN+rVV10 potentials and edges of a bulk crystal in our DFT code, 2 runs (18 to 32 atoms): 7 to 19 s each on 16 vCPUs (AMD EPYC, Intel Xeon).", "HSE06 band edges of a bulk crystal in our DFT code (18 atoms): 17 s on 16 vCPUs (AMD EPYC).", "HSE06 band edges of a bulk crystal in our DFT code (32 atoms): 12 s on 60 vCPUs (AMD EPYC).", "r²SCAN+rVV10 relaxation of a slab in our DFT code, 3 runs (96 to 204 atoms): 97 to 763 s each on 16 vCPUs (Intel Xeon).", "r²SCAN+rVV10 single point of a slab in our DFT code, 3 runs (96 to 204 atoms): 66 to 231 s each on 16 vCPUs (Intel Xeon)."]}